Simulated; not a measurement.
{"formula": "Cu3Cr9Se16", "space_group": "R3m", "property": "orbital make-up of the electronic states", "method": {"name": "r²SCAN, with Löwdin's projections of the states", "program": "our DFT code", "known_error": "In our tests on 61 crystals, our DFT code and VASP agreed within 0.05 eV on a centre and 1 point on a share nine times in ten, but another choice of orbitals often changes a share by 10 to 60% of itself, and typically moves a centre by 0.1 eV, or by 0.3 for an early metal's d and 0.7 for a metal's p."}, "notes": ["Our DFT code projects the states on free atoms' orbitals, made orthogonal by Löwdin's method, and our own script averages over energy, so counts and shares are approximate.", "A shell's centre is the mean energy of the middle 80% of its filled states, over all its element's atoms, and its marks are the means around their 10% and 90% points. Its count includes its share of the bonds, so a formally empty shell has one too.", "Energies are from the Fermi level, and states are counted down to −12 eV, or −17 for Cr 3d and Se 4p. A shell may have gaps between its marks, so its centre is a mean and needn't be a level. Weight in a distant band can pull a mark far out, and the centre too.", "Densities of states are of both spins, and are converged to about 5%, except beside narrow peaks and in dips. Those at the Fermi level are averaged over about 0.1 eV, so beside a steep edge they take in its tail.", "The rest of the states lies in shells that aren't named, such as most elements' outer s, or in no orbital, as between the atoms. Most metals' empty p shells aren't projected on, so their neighbours' counts and shares take in part of that weight.", "These states are calculated without spin–orbit coupling, which would split Se 4p.", "The remaining notes are on the crystal's structure and ground state.", "Without a U, r²SCAN can turn an insulating sulfide or selenide with moments into a metal, as r²SCAN did GaV₄S₈ in our tests, though most such metals had no gap in HSE06 either.", "r²SCAN can give a metal moments that are too large, or that the real one lacks, and can choose the wrong order."], "structure": {"cell": {"a": 7.373, "c": 36.157}, "sites": [["Cu", "3a", 0, 0, 0], ["Cu", "3a", 0, 0, 0.1251], ["Cu", "3a", 0, 0, 0.5004], ["Cr", "3a", 0, 0, 0.3145], ["Cr", "3a", 0, 0, 0.6253], ["Cr", "3a", 0, 0, 0.8122], ["Cr", "9b", 0.165, 0.835, 0.3967], ["Cr", "9b", 0.1646, 0.8354, 0.8948], ["Se", "3a", 0, 0, 0.1911], ["Se", "3a", 0, 0, 0.4346], ["Se", "3a", 0, 0, 0.6922], ["Se", "3a", 0, 0, 0.9336], ["Se", "9b", 0.1548, 0.8452, 0.2696], ["Se", "9b", 0.1572, 0.8428, 0.7698], ["Se", "9b", 0.1762, 0.8238, 0.0227], ["Se", "9b", 0.1765, 0.8235, 0.5217]], "relaxed_in": "r²SCAN", "starting_structure": "a guess, made by putting other elements into another crystal's structure, and relaxing or resizing it with learned potentials"}, "values": {"filled_shells": {"Cu 3d": {"electrons_per_atom": 9.7, "centre_eV": -2.12, "lower_mark_eV": -3.6, "upper_mark_eV": -0.9}, "Cr 3d": {"electrons_per_atom": 4.7, "centre_eV": -2.16, "lower_mark_eV": -4.7, "upper_mark_eV": -0.9}, "Se 4p": {"electrons_per_atom": 4.6, "centre_eV": -3.11, "lower_mark_eV": -5.0, "upper_mark_eV": -1.0}}, "states_at_the_fermi_level_per_eV_per_atom": 0.27, "mean_states_per_eV_per_atom_in_ranges_from_the_fermi_level": {"−1.5 to 0 eV": 0.91, "−0.3 to 0 eV": 0.34, "0 to 0.3 eV": 0.26, "0 to 1.5 eV": 0.15}, "shares_at_the_fermi_level_percent": {"Se 4p": 57, "Cr 3d": 27, "Cu 3d": 11, "the rest": 5}, "states_at_the_fermi_level_per_eV_per_atom_of_its_element": {"Cu 3d": 0.28, "Cr 3d": 0.23, "Se 4p": 0.27}}, "ground_state": {"method": "r²SCAN", "program": "our DFT code", "energy_above_hull_meV_per_atom": 8, "magnetic_order": "ferromagnetic"}, "notes_on_the_results": {"notes": ["Within 1.5 eV of the Fermi level the density of states, per eV and atom and averaged over about 0.1 eV, is highest (1.95) at −1.35 eV. It stays above half of that from −2.53 to −1.12 eV, which reaches beyond those 1.5 eV. Unaveraged, it is under 0.002, as in a gap or a very light band, from about +0.82 to +1.07 eV."]}, "run_times": {"this_property": ["Our DFT code, r²SCAN single point with density of states (28 atoms, 6×6×6 k-mesh, 11×11×11 k-mesh for the density of states, spin-polarised): 21 min on 16 vCPUs (Intel Xeon)."]}}